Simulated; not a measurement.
{"solid": "ScP", "about": "A crystal that was tested as a rival to conductors in their atomic layer deposition. It may be unstable, or no solid at these temperatures. It was relaxed from a database's structure, with no shaking. No other forms were searched, so this needn't be the lowest or the usual one.", "method": "Plane-wave PAW DFT, with no Hubbard U or spin–orbit coupling. rev-vdW-DF2 made the structures, and the other functionals are single points on those. Each energy had a search for lower electronic states, and is extrapolated to no smearing. optB88-vdW is close kin to rev-vdW-DF2, so their agreement shows little, and RPBE has no dispersion, which leaves layered and molecular crystals strained or unbound. Every functional's thermal terms come from rev-vdW-DF2's harmonic phonons (by phonopy), at a fixed volume, with no electronic, magnetic or configurational entropy. Melting, sublimation and other changes of phase are ignored.", "lab_check": "This sort of solid hasn't been checked against measurements here.", "formation_in_eV_an_atom": {"from": "solid Sc and black phosphorus", "static_energy": {"rev-vdW-DF2": -1.582, "r²SCAN+rVV10": -1.719, "optB88-vdW": -1.615, "RPBE": -1.501}, "agreement_on_that": "The methods agree on the sign, and range over 0.22 eV an atom, or 14% of their mean.", "enthalpy_at_298_K": {"rev-vdW-DF2": -1.581, "r²SCAN+rVV10": -1.718, "optB88-vdW": -1.614, "RPBE": -1.5}, "free_energy_at_200_°C": {"rev-vdW-DF2": -1.557, "r²SCAN+rVV10": -1.693, "optB88-vdW": -1.589, "RPBE": -1.475}, "free_energy_at_300_°C": {"rev-vdW-DF2": -1.551, "r²SCAN+rVV10": -1.688, "optB88-vdW": -1.584, "RPBE": -1.47}, "free_energy_at_400_°C": {"rev-vdW-DF2": -1.546, "r²SCAN+rVV10": -1.682, "optB88-vdW": -1.579, "RPBE": -1.465}}, "in_rev-vdW-DF2": {"space_group": "Fm-3m (225)", "volume_in_Å³_an_atom": 18.5, "shortest_distances_in_Å": {"P–Sc": 2.645}, "structure": {"cell": {"a_Å": 3.74, "b_Å": 3.74, "c_Å": 3.74, "alpha": 60.0, "beta": 60.0, "gamma": 60.0}, "fractional_positions": "Sc 0.0000 0.0000 0.0000; P 0.5000 0.5000 0.5000"}, "phonons": {"atoms_in_the_supercell": 26, "highest_in_cm⁻¹_with_no_LO–TO_splitting": 335, "zero_point_energy_in_eV_an_atom": 0.046, "entropy_at_298_K_in_J/K_a_mole_of_formula_units": 47.0}}, "doubts": ["Some of these results are doubtful; see the notes after them."], "notes_on_the_results": {"doubts": ["r²SCAN+rVV10's value counts from a magnetic state of Sc, which has no moment in rev-vdW-DF2."]}, "run_times": ["rev-vdW-DF2 relaxation of a crystal (2 atoms): 5 s on 16 vCPUs (AMD EPYC).", "rev-vdW-DF2 single point, with a search for lower electronic states (2 atoms): 9 s on 16 vCPUs (AMD EPYC).", "r²SCAN+rVV10 single point, with a search for lower electronic states (2 atoms): 7 s on 16 vCPUs (AMD EPYC).", "optB88-vdW single point, with a search for lower electronic states (2 atoms): 8 s on 16 vCPUs (AMD EPYC).", "RPBE single point, with a search for lower electronic states (2 atoms): 6 s on 16 vCPUs (AMD EPYC).", "rev-vdW-DF2 forces for phonopy's finite displacements, in the DFT code (26 atoms): 15 s on 16 vCPUs (AMD EPYC)."]}